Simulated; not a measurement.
{"formula": "Cs2CaNb2O7", "space_group": "I4/mmm", "property": "effective masses", "method": {"name": "r²SCAN without spin–orbit coupling or phonons, as the bare bands' conductivity masses, averaged over each edge's carriers at 300 K", "program": "The DFT code and BoltzTraP2 26.3.1", "known_error": "We have no test on bands as narrow as its holes', whose masses depend strongly on the functional, and whose real carriers often hop as small polarons, while in our tests the electrons' masses of 12 semiconductors were 8% off HSE06's."}, "notes": ["A carrier's mass is the harmonic mean over directions.", "The distance to the next band is the least at one k-point, among the states within 0.1 eV of the edge.", "Values are capped at 50 mₑ. A heavier mass is only rough, and the interpolation's noise can make it far too light.", "Coordinates of k are in the reciprocal axes of the conventional cell.", "The remaining notes are on the crystal's structure and ground state.", "The gap in r²SCAN is typically 20 to 30% too narrow, by our tests."], "values": {"electron_mass_mₑ": 0.49, "electron_masses_by_direction_mₑ": {"in the ab plane": 0.32, "along c": "over 50"}, "electron_density_of_states_mass_mₑ": 1.1, "effective_density_of_conduction_states_at_300_K_per_cm3": 2.9e+19, "conduction_bottom_at": "Γ", "distance_to_the_next_conduction_band_eV": 0.09, "hole_mass_mₑ": 3.2, "hole_masses_by_direction_mₑ": {"in the ab plane": 2.1, "along c": "over 50"}, "hole_density_of_states_mass_mₑ": 8.4, "effective_density_of_valence_states_at_300_K_per_cm3": 6.1e+20, "valence_top_at": "zone-boundary point k = (0.5, 0.5, 0)", "distance_to_the_next_valence_band_eV": 0.0}, "structure": {"cell": {"a": 4.009, "c": 23.957}, "sites": [["Cs", "4e", 0, 0, 0.19], ["Ca", "2a", 0, 0, 0], ["Nb", "4e", 0, 0, 0.415], ["O", "2b", 0, 0, 0.5], ["O", "4e", 0, 0, 0.3376], ["O", "8g", 0, 0.5, 0.0764]], "relaxed_in": "r²SCAN", "starting_structure": "a guess, made by putting other elements into a structure that a learned potential had relaxed, and scaling its cell"}, "ground_state": {"method": "r²SCAN", "program": "dft", "energy_above_hull_meV_per_atom": 38, "magnetic_order": "none"}, "notes_on_the_results": {"notes": ["Electrons, whose edge lies at Γ: 0.32 mₑ in the ab plane and over 42000 along c, with a harmonic mean of 0.49. Their density-of-states mass, with all bands and valleys, is 1.10 mₑ. At the edge's own wavevector, the next band lies 0.10 eV higher. Among the states within 0.1 eV of the edge, that vertical distance falls to about 0.09 eV.", "Holes, whose edge lies at the zone-boundary point k = (0.5, 0.5, 0): 2.11 mₑ in the ab plane and 2200 along c, with a harmonic mean of 3.17. Their density-of-states mass, with all bands and valleys, is 8.41 mₑ. Two bands meet at the edge, to within 5 meV."]}, "run_times": {"this_property": ["r²SCAN single point with band energies, 2 runs (12 atoms, 49 k-points): 10 s (bands at 1 k-point) and 14 s (bands at 35 k-points) on 4 vCPUs (Intel Xeon).", "r²SCAN single point with band energies, 5 runs (12 atoms, 49 k-points): from 11 s (bands at 126 k-points) to 25 s (bands at 320 k-points) on 16 vCPUs (Intel Xeon), summing to 83 s.", "BoltzTraP2, band interpolation and Boltzmann transport (12 atoms, 6 bands, 525 irreducible k-points): 12 s on 4 vCPUs (AMD EPYC).", "Together these used 25 vCPU-minutes."]}}